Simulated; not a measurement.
{"series": "Adsorption of ZnEt2 on hydroxylated Al₂O₃", "what_changes": "its form and face", "about": "These values are gathered from the members' own records, and the series may have further members that aren't given here. A pair of members is compared in the methods that have both. The methods disagree on it if two put it in opposite orders, each by more than any stated margin, and it's otherwise too close to tell if one is within that margin. Signs are counted likewise. A percentage is null where the mean size is within the margin. Agreement between methods doesn't show that they're right.", "quantities": [{"quantity": "adsorption energy, in eV", "methods_and_checks": ["Plane-wave PAW DFT, with one adsorbate in a periodic slab's cell. A learned potential proposed the poses, r²SCAN+rVV10 relaxed the best, and the other functionals took its lowest structure, which they relaxed again on metals and left as it was elsewhere, so another form may be lower in them. Each value is for the lowest structure found in which the adsorbate stays whole, counted from the clean slab and the free adsorbate, and is negative for binding. A member that reacted in every start, or in effect in its lowest structure, is missing. Reactions weren't searched for and no barrier was calculated, so a member with no remark on a lower product may be only metastable too. Members can also differ in their cell, as each one's coverage shows, and unlike surfaces in their slab's thickness and in how fully they're ended."], "members": [{"member": "hydroxylated α-Al₂O₃(0001), with 15.3 bridging OH per nm²", "note": "0.7 per nm²; Zn bonded to the surface's O at 2.16 Å; its class is unchecked against measurements", "r²SCAN+rVV10": -0.88, "rev-vdW-DF2": -0.64, "RPBE-D3": -0.87, "HSE06-D3": -0.95, "ωB97M-V": -0.9}, {"member": "hydroxylated α-Al₂O₃(1-102), with 4.1 terminal OH and 4.1 bridging OH per nm²", "note": "0.8 per nm²; C bonded to the surface's Al at 2.11 Å; counted from a metastable form of the clean slab; its class is unchecked against measurements", "r²SCAN+rVV10": -1.46, "rev-vdW-DF2": -0.92, "RPBE-D3": -1.06, "HSE06-D3": -1.48, "ωB97M-V": -1.51}, {"member": "amorphous Al₂O₃ with 7.2 OH per nm²", "note": "0.5 per nm²; Zn partly bonded to the surface's O at 2.32 Å; counted from a metastable form of the clean slab; the search also met a lower product of a reaction, at -1.45 eV in r²SCAN+rVV10; its class is unchecked against measurements", "r²SCAN+rVV10": -1.1, "rev-vdW-DF2": -0.81, "RPBE-D3": -0.97, "HSE06-D3": -1.13, "ωB97M-V": -1.12}], "agreement": {"margin": 0.05, "all methods": {"on_each_member's_sign": {"agree": 3, "disagree": 0}, "on_each_pair's_order": {"agree": 3, "disagree": 0}}, "rev-vdW-DF2 against r²SCAN+rVV10": {"on_each_member's_sign": {"agree": 3, "disagree": 0}, "on_each_pair's_order": {"agree": 3, "disagree": 0}, "mean_difference": 0.357, "mean_absolute_difference_as_percent_of_the_mean_size": 31.1, "mean_absolute_difference_in_changes_between_members_as_percent_of_their_mean_size": 51.7}, "RPBE-D3 against r²SCAN+rVV10": {"on_each_member's_sign": {"agree": 3, "disagree": 0}, "on_each_pair's_order": {"agree": 3, "disagree": 0}, "mean_difference": 0.18, "mean_absolute_difference_as_percent_of_the_mean_size": 15.7, "mean_absolute_difference_in_changes_between_members_as_percent_of_their_mean_size": 67.2}, "HSE06-D3 against r²SCAN+rVV10": {"on_each_member's_sign": {"agree": 3, "disagree": 0}, "on_each_pair's_order": {"agree": 3, "disagree": 0}, "mean_difference": -0.04, "mean_absolute_difference_as_percent_of_the_mean_size": 3.5, "mean_absolute_difference_in_changes_between_members_as_percent_of_their_mean_size": 8.6}, "ωB97M-V against r²SCAN+rVV10": {"on_each_member's_sign": {"agree": 3, "disagree": 0}, "on_each_pair's_order": {"agree": 3, "disagree": 0}, "mean_difference": -0.03, "mean_absolute_difference_as_percent_of_the_mean_size": 2.6, "mean_absolute_difference_in_changes_between_members_as_percent_of_their_mean_size": 5.2}}}]}